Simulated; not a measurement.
{"formula": "NiV2S5", "space_group": "Cmcm", "property": "altermagnetism and spin splitting", "method": {"name": "r²SCAN+rVV10", "program": "dft", "known_error": "Its classing of a given order agreed with a second analysis for all 137 antiferromagnets in our tests, so it is as sure as the calculated order and structure."}, "caution": "Some of these results are doubtful; see the notes after them.", "structure": {"cell": {"a": 3.205, "b": 12.028, "c": 14.551}, "sites": [["Ni", "4c", 0, 0.191, 0.25], ["V", "8f", 0, 0.2811, 0.607], ["S", "4c", 0, 0.8137, 0.25], ["S", "8f", 0, 0.0824, 0.1327], ["S", "8f", 0, 0.3467, 0.0498]], "relaxed_in": "r²SCAN+rVV10", "starting_structure": "a guess, made by putting other elements into another crystal's structure, and relaxing or resizing it with learned potentials"}, "values": {"is_altermagnet": false, "largest_spin_moment_within_a_sphere_μB": 0.21, "best_other_order_less_best_altermagnet_meV_per_magnetic_atom": -0.2}, "ground_state": {"method": "r²SCAN+rVV10", "program": "dft", "energy_above_hull_meV_per_atom": 103, "magnetic_order": "antiferromagnetic"}, "notes_on_the_results": {"notes": ["In the calculated order, spins are parallel out to 3.21 Å, and opposed in all of the V–V pairs at 3.58 Å and in all at 4.16 Å. The real crystal's pattern can be another.", "It isn't an altermagnet, since an inversion takes one spin's atoms to the other's, which makes the two spins' bands the same at every k-point. Of the orders that were searched, the best altermagnet lies within 4 meV per V of it, which is too close to rank. That compares the best order of each sort on the structure and k-points of the search's rougher runs, and so leaves out what each gains by relaxing.", "The remaining notes are on the crystal's structure and ground state.", "DFT often gives a metal weak moments that the real one lacks, so this one's may not be real.", "The ground state's bands, in r²SCAN+rVV10, touch or overlap only slightly, and that functional can close a real gap."]}}